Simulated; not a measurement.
{"series": "Thermal ALD from Ti(CH3)Cl3 and Al(CH3)3 and then H2", "what_changes": "the film or its face", "about": "These values are gathered from the members' own records, and the series may have further members that aren't given here. A pair of members is compared in the methods that have both. The methods disagree on it if two put it in opposite orders, each by more than any stated margin, and it's otherwise too close to tell if one is within that margin. Signs are counted likewise. A percentage is null where the mean size is within the margin. Agreement between methods doesn't show that they're right.", "quantities": [{"quantity": "the lowest temperature at which the precursor by itself goes on depositing its metal, or a carbide, nitride, oxide or phosphide of it, in K", "methods_and_checks": ["Our own mean-field simulations of thermal ALD on one face of the film, every 25 °C from 50 to 650 °C, with rate constants from plane-wave DFT: rev-vdW-DF2's structures and vibrations, and each functional's single points. Doses are 10 Pa of the precursor for 2 s and 100 Pa of each co-reactant for 10 s. optB88-vdW is close kin to rev-vdW-DF2, and RPBE has no dispersion, which can give a molecule a false barrier to landing. The model has only the film's own surface and buries free carbon only where a quantity says so, so it can miss the decomposition that ends a real window. It assumes that by-products never return, so that an uphill cycle can run, that a dose of Si or B limits itself, and that just one layer of a compound film can react in a cycle, and mixes freely. It also assumes that H and a co-reactant's own species don't crowd the precursor's, though in DFT's layers they do. Many windows rest on that, so a note gives rev-vdW-DF2's value with shared crowding where it differs. Each cycle has its own list of steps, whose choice can change a carbon-bearing precursor's growth hundreds of times, and decide whether there is any. A full layer can jam, since a step's products need their whole size in it, which can give a false lack of growth. Growth can be very sensitive to those sizes: making one residue 7% smaller cut one cycle's a hundredfold, and giving fragments that differ only in H their own sizes, in place of one, moved some onsets by over 200 K, in several functionals alike. Growth counts as the film's where it's near its composition, the precursor doesn't go on depositing with its residues, and no one foreign solid stays favoured, with over one atom a nm² of its foreign elements on the face, through all the doses (in unlimited growth, the precursor's) of the last cycle, or of most of the last ones where they swing. One usually is after some dose, so a real film may be impure. Growth doesn't count as self-limited where a longer dose of the precursor, or of a co-reactant with Al or Zn, was found to raise the deposit steeply, to several layers. All four functionals put every checked deposition from a halide, a carbonyl or RuO4 too far uphill, by about half of its enthalpy's mean size, so a lack of growth, or etching, may be false even where they agree. This model missed our pass mark against published processes (70% of each outcome right, and temperatures within 50 K, better than guessing their median and 75% in order). So did an earlier version, whose cases guided its changes. It ran at its own doses, on flat faces, and is fitted to no case, but wasn't built blind to any. Growth counted, self-limited or not, at any temperature that the paper tried, unless one foreign solid stayed favoured. The figures are rev-vdW-DF2's. Its new cases are too few for a pass. Of 6 processes that grew the metal, it grew it in 3, but all of those are just old cases with one more dose. In 6 that grew an oxide or a nitride, it grew no metal, but nothing else either. For 7 precursors, its temperatures of decomposition were a mean 219 K from the published ones (42% of the absolute temperature; +162 K with its sign), or 120 K (23%; +40 K) if their carbon can become graphite, against 85 K for guessing their median. Many of the published ones are only upper bounds, and one is disputed. On the old cases, which are no test of the changes, it grew the metal in 19 of the 24 that did (RPBE in 4, and rev-vdW-DF2 in 2 if every adsorbate crowds every other), and wrongly in 3 of the 11 that didn't. It was off by 78 K (16%; +58 K) in 18 lowest reported temperatures of growth, against 47 K for guessing, and by 267 K (50%; +255 K) in 8 of decomposition, or 126 K (24%; +37 K) with graphite, against 86 K. Temperatures outside 50 to 650 °C count as those ends, and without graphite 9 of the 15 precursors didn't decompose below 650 °C. Most of the processes that grew the metal burn the ligands of Ru, Rh or Ir, and none confirms the model's growth from a chloride, or of a silicide or an aluminide. The model also missed our pass mark on published processes for Co, Cu, Ni, Pt, W and four nitrides, with no silicide or aluminide among them. They were listed beforehand, but the model was then changed after runs on closely related cycles, and a few weren't calculated. In rev-vdW-DF2 it grew the metal in 13 of 15 that did (7 if every adsorbate crowds every other, and 4 in RPBE), though two of those were only a Cu precursor's own decomposition. The count stayed at 13 until more of nitrogen's steps were added, which made it 14, but that came after these results had been seen, so the gain is no test. It grew the metal in just 2 of 12 more that had been set aside as poorer tests. It grew a conducting nitride in 2 of 10 that did, and only from 450 °C. Of 28 that gave an oxide, another nitride or nothing, it wrongly grew the conductor in 11 (4 with that crowding), and nothing in 14. With O₂ or O₃ as the only co-reactant, all 12 processes of Co, Cu, Ni and W really gave oxides, but it gave the metal in 7. It was off by a mean 122 K (23% of the absolute temperature; +89 K with its sign) in 11 lowest reported temperatures of growth, most of all on the nitrides, against 79 K for guessing their median. In 11 temperatures of decomposition, many only bounds and none on Cu or Ni, it was off by 264 K (51%; +264 K), or 135 K (26%; +84 K) with graphite, against 66 K. Those figures count as 650 °C the 2 that didn't grow below that, and the 7 that didn't decompose (1 with graphite)."], "members": [{"member": "Al₃Ti(110)", "note": "With shared crowding, 448 K. Any metal from the precursor by itself grows at this compound face's rates, though it would soon cover the face, so such growth may be false. The precursor's carbon has no sink in the model's main runs, so any that stays shuts the face, and limits the growth by assumption. A lack of deposition by the precursor alone, or a window's upper end, is therefore no sign that it's stable. In the other limit, if its carbon can also become graphite with no barrier, which may be too easy, the precursor alone first goes on depositing at 125 °C in rev-vdW-DF2. Only bare C atoms and chains become graphite, so any other fragments can jam the face, and delay that by over 100 K. TiCl3 leaves as fast as its vapour pressure in the model allows at 200 to 225 °C in r²SCAN+rVV10; 225 °C in optB88-vdW. That rate is an upper bound, and the pressure can be several powers of ten off, so any etching, onset or end of growth there is unsure. Near or below the simulated amounts of C*, DFT's layers rebuild the face or react, so their saturation is unsure, and a real face may go on reacting.", "r²SCAN+rVV10": 498.0, "optB88-vdW": 548.0}, {"member": "γ-TiAl(110)", "note": "No temperature can be given in rev-vdW-DF2 and optB88-vdW. With shared crowding, 523 K. Any metal from the precursor by itself grows at this compound face's rates, though it would soon cover the face, so such growth may be false. The precursor's carbon has no sink in the model's main runs, so any that stays shuts the face, and limits the growth by assumption. A lack of deposition by the precursor alone, or a window's upper end, is therefore no sign that it's stable. In the other limit, if its carbon can also become graphite with no barrier, which may be too easy, the precursor alone first goes on depositing at 175 °C in rev-vdW-DF2. Only bare C atoms and chains become graphite, so any other fragments can jam the face, and delay that by over 100 K. TiCl3 leaves as fast as its vapour pressure in the model allows at 200 °C in r²SCAN+rVV10. That rate is an upper bound, and the pressure can be several powers of ten off, so any etching, onset or end of growth there is unsure. Near or below the simulated amounts of C*, DFT's layers rebuild the face or react, so their saturation is unsure, and a real face may go on reacting."}]}, {"quantity": "the lowest temperature at which one dose of the precursor by itself leaves a C atom a nm² in broken ligands, in K", "methods_and_checks": ["Our own mean-field simulations of thermal ALD on one face of the film, every 25 °C from 50 to 650 °C, with rate constants from plane-wave DFT: rev-vdW-DF2's structures and vibrations, and each functional's single points. Doses are 10 Pa of the precursor for 2 s and 100 Pa of each co-reactant for 10 s. optB88-vdW is close kin to rev-vdW-DF2, and RPBE has no dispersion, which can give a molecule a false barrier to landing. The model has only the film's own surface and buries free carbon only where a quantity says so, so it can miss the decomposition that ends a real window. It assumes that by-products never return, so that an uphill cycle can run, that a dose of Si or B limits itself, and that just one layer of a compound film can react in a cycle, and mixes freely. It also assumes that H and a co-reactant's own species don't crowd the precursor's, though in DFT's layers they do. Many windows rest on that, so a note gives rev-vdW-DF2's value with shared crowding where it differs. Each cycle has its own list of steps, whose choice can change a carbon-bearing precursor's growth hundreds of times, and decide whether there is any. A full layer can jam, since a step's products need their whole size in it, which can give a false lack of growth. Growth can be very sensitive to those sizes: making one residue 7% smaller cut one cycle's a hundredfold, and giving fragments that differ only in H their own sizes, in place of one, moved some onsets by over 200 K, in several functionals alike. Growth counts as the film's where it's near its composition, the precursor doesn't go on depositing with its residues, and no one foreign solid stays favoured, with over one atom a nm² of its foreign elements on the face, through all the doses (in unlimited growth, the precursor's) of the last cycle, or of most of the last ones where they swing. One usually is after some dose, so a real film may be impure. Growth doesn't count as self-limited where a longer dose of the precursor, or of a co-reactant with Al or Zn, was found to raise the deposit steeply, to several layers. All four functionals put every checked deposition from a halide, a carbonyl or RuO4 too far uphill, by about half of its enthalpy's mean size, so a lack of growth, or etching, may be false even where they agree. This model missed our pass mark against published processes (70% of each outcome right, and temperatures within 50 K, better than guessing their median and 75% in order). So did an earlier version, whose cases guided its changes. It ran at its own doses, on flat faces, and is fitted to no case, but wasn't built blind to any. Growth counted, self-limited or not, at any temperature that the paper tried, unless one foreign solid stayed favoured. The figures are rev-vdW-DF2's. Its new cases are too few for a pass. Of 6 processes that grew the metal, it grew it in 3, but all of those are just old cases with one more dose. In 6 that grew an oxide or a nitride, it grew no metal, but nothing else either. For 7 precursors, its temperatures of decomposition were a mean 219 K from the published ones (42% of the absolute temperature; +162 K with its sign), or 120 K (23%; +40 K) if their carbon can become graphite, against 85 K for guessing their median. Many of the published ones are only upper bounds, and one is disputed. On the old cases, which are no test of the changes, it grew the metal in 19 of the 24 that did (RPBE in 4, and rev-vdW-DF2 in 2 if every adsorbate crowds every other), and wrongly in 3 of the 11 that didn't. It was off by 78 K (16%; +58 K) in 18 lowest reported temperatures of growth, against 47 K for guessing, and by 267 K (50%; +255 K) in 8 of decomposition, or 126 K (24%; +37 K) with graphite, against 86 K. Temperatures outside 50 to 650 °C count as those ends, and without graphite 9 of the 15 precursors didn't decompose below 650 °C. Most of the processes that grew the metal burn the ligands of Ru, Rh or Ir, and none confirms the model's growth from a chloride, or of a silicide or an aluminide. The model also missed our pass mark on published processes for Co, Cu, Ni, Pt, W and four nitrides, with no silicide or aluminide among them. They were listed beforehand, but the model was then changed after runs on closely related cycles, and a few weren't calculated. In rev-vdW-DF2 it grew the metal in 13 of 15 that did (7 if every adsorbate crowds every other, and 4 in RPBE), though two of those were only a Cu precursor's own decomposition. The count stayed at 13 until more of nitrogen's steps were added, which made it 14, but that came after these results had been seen, so the gain is no test. It grew the metal in just 2 of 12 more that had been set aside as poorer tests. It grew a conducting nitride in 2 of 10 that did, and only from 450 °C. Of 28 that gave an oxide, another nitride or nothing, it wrongly grew the conductor in 11 (4 with that crowding), and nothing in 14. With O₂ or O₃ as the only co-reactant, all 12 processes of Co, Cu, Ni and W really gave oxides, but it gave the metal in 7. It was off by a mean 122 K (23% of the absolute temperature; +89 K with its sign) in 11 lowest reported temperatures of growth, most of all on the nitrides, against 79 K for guessing their median. In 11 temperatures of decomposition, many only bounds and none on Cu or Ni, it was off by 264 K (51%; +264 K), or 135 K (26%; +84 K) with graphite, against 66 K. Those figures count as 650 °C the 2 that didn't grow below that, and the 7 that didn't decompose (1 with graphite)."], "members": [{"member": "Al₃Ti(110)", "note": "None up to 923 K in RPBE. Any metal from the precursor by itself grows at this compound face's rates, though it would soon cover the face, so such growth may be false. The precursor's carbon has no sink in the model's main runs, so any that stays shuts the face, and limits the growth by assumption. A lack of deposition by the precursor alone, or a window's upper end, is therefore no sign that it's stable. In the other limit, if its carbon can also become graphite with no barrier, which may be too easy, the precursor alone first goes on depositing at 125 °C in rev-vdW-DF2. Only bare C atoms and chains become graphite, so any other fragments can jam the face, and delay that by over 100 K. TiCl3 leaves as fast as its vapour pressure in the model allows at 200 to 225 °C in r²SCAN+rVV10; 225 °C in optB88-vdW. That rate is an upper bound, and the pressure can be several powers of ten off, so any etching, onset or end of growth there is unsure. Near or below the simulated amounts of C*, DFT's layers rebuild the face or react, so their saturation is unsure, and a real face may go on reacting."}, {"member": "γ-TiAl(110)", "note": "Any metal from the precursor by itself grows at this compound face's rates, though it would soon cover the face, so such growth may be false. The precursor's carbon has no sink in the model's main runs, so any that stays shuts the face, and limits the growth by assumption. A lack of deposition by the precursor alone, or a window's upper end, is therefore no sign that it's stable. In the other limit, if its carbon can also become graphite with no barrier, which may be too easy, the precursor alone first goes on depositing at 175 °C in rev-vdW-DF2. Only bare C atoms and chains become graphite, so any other fragments can jam the face, and delay that by over 100 K. TiCl3 leaves as fast as its vapour pressure in the model allows at 200 °C in r²SCAN+rVV10. That rate is an upper bound, and the pressure can be several powers of ten off, so any etching, onset or end of growth there is unsure. Near or below the simulated amounts of C*, DFT's layers rebuild the face or react, so their saturation is unsure, and a real face may go on reacting."}]}, {"quantity": "the lowest temperature at which the precursor by itself goes on depositing if its carbon can also become graphite with no barrier, in K", "methods_and_checks": ["Our own mean-field simulations of thermal ALD on one face of the film, every 25 °C from 50 to 650 °C, with rate constants from plane-wave DFT: rev-vdW-DF2's structures and vibrations, and each functional's single points. Doses are 10 Pa of the precursor for 2 s and 100 Pa of each co-reactant for 10 s. optB88-vdW is close kin to rev-vdW-DF2, and RPBE has no dispersion, which can give a molecule a false barrier to landing. The model has only the film's own surface and buries free carbon only where a quantity says so, so it can miss the decomposition that ends a real window. It assumes that by-products never return, so that an uphill cycle can run, that a dose of Si or B limits itself, and that just one layer of a compound film can react in a cycle, and mixes freely. It also assumes that H and a co-reactant's own species don't crowd the precursor's, though in DFT's layers they do. Many windows rest on that, so a note gives rev-vdW-DF2's value with shared crowding where it differs. Each cycle has its own list of steps, whose choice can change a carbon-bearing precursor's growth hundreds of times, and decide whether there is any. A full layer can jam, since a step's products need their whole size in it, which can give a false lack of growth. Growth can be very sensitive to those sizes: making one residue 7% smaller cut one cycle's a hundredfold, and giving fragments that differ only in H their own sizes, in place of one, moved some onsets by over 200 K, in several functionals alike. Growth counts as the film's where it's near its composition, the precursor doesn't go on depositing with its residues, and no one foreign solid stays favoured, with over one atom a nm² of its foreign elements on the face, through all the doses (in unlimited growth, the precursor's) of the last cycle, or of most of the last ones where they swing. One usually is after some dose, so a real film may be impure. Growth doesn't count as self-limited where a longer dose of the precursor, or of a co-reactant with Al or Zn, was found to raise the deposit steeply, to several layers. All four functionals put every checked deposition from a halide, a carbonyl or RuO4 too far uphill, by about half of its enthalpy's mean size, so a lack of growth, or etching, may be false even where they agree. This model missed our pass mark against published processes (70% of each outcome right, and temperatures within 50 K, better than guessing their median and 75% in order). So did an earlier version, whose cases guided its changes. It ran at its own doses, on flat faces, and is fitted to no case, but wasn't built blind to any. Growth counted, self-limited or not, at any temperature that the paper tried, unless one foreign solid stayed favoured. The figures are rev-vdW-DF2's. Its new cases are too few for a pass. Of 6 processes that grew the metal, it grew it in 3, but all of those are just old cases with one more dose. In 6 that grew an oxide or a nitride, it grew no metal, but nothing else either. For 7 precursors, its temperatures of decomposition were a mean 219 K from the published ones (42% of the absolute temperature; +162 K with its sign), or 120 K (23%; +40 K) if their carbon can become graphite, against 85 K for guessing their median. Many of the published ones are only upper bounds, and one is disputed. On the old cases, which are no test of the changes, it grew the metal in 19 of the 24 that did (RPBE in 4, and rev-vdW-DF2 in 2 if every adsorbate crowds every other), and wrongly in 3 of the 11 that didn't. It was off by 78 K (16%; +58 K) in 18 lowest reported temperatures of growth, against 47 K for guessing, and by 267 K (50%; +255 K) in 8 of decomposition, or 126 K (24%; +37 K) with graphite, against 86 K. Temperatures outside 50 to 650 °C count as those ends, and without graphite 9 of the 15 precursors didn't decompose below 650 °C. Most of the processes that grew the metal burn the ligands of Ru, Rh or Ir, and none confirms the model's growth from a chloride, or of a silicide or an aluminide. The model also missed our pass mark on published processes for Co, Cu, Ni, Pt, W and four nitrides, with no silicide or aluminide among them. They were listed beforehand, but the model was then changed after runs on closely related cycles, and a few weren't calculated. In rev-vdW-DF2 it grew the metal in 13 of 15 that did (7 if every adsorbate crowds every other, and 4 in RPBE), though two of those were only a Cu precursor's own decomposition. The count stayed at 13 until more of nitrogen's steps were added, which made it 14, but that came after these results had been seen, so the gain is no test. It grew the metal in just 2 of 12 more that had been set aside as poorer tests. It grew a conducting nitride in 2 of 10 that did, and only from 450 °C. Of 28 that gave an oxide, another nitride or nothing, it wrongly grew the conductor in 11 (4 with that crowding), and nothing in 14. With O₂ or O₃ as the only co-reactant, all 12 processes of Co, Cu, Ni and W really gave oxides, but it gave the metal in 7. It was off by a mean 122 K (23% of the absolute temperature; +89 K with its sign) in 11 lowest reported temperatures of growth, most of all on the nitrides, against 79 K for guessing their median. In 11 temperatures of decomposition, many only bounds and none on Cu or Ni, it was off by 264 K (51%; +264 K), or 135 K (26%; +84 K) with graphite, against 66 K. Those figures count as 650 °C the 2 that didn't grow below that, and the 7 that didn't decompose (1 with graphite)."], "members": [{"member": "Al₃Ti(110)", "note": "Any metal from the precursor by itself grows at this compound face's rates, though it would soon cover the face, so such growth may be false. The precursor's carbon has no sink in the model's main runs, so any that stays shuts the face, and limits the growth by assumption. A lack of deposition by the precursor alone, or a window's upper end, is therefore no sign that it's stable. In the other limit, if its carbon can also become graphite with no barrier, which may be too easy, the precursor alone first goes on depositing at 125 °C in rev-vdW-DF2. Only bare C atoms and chains become graphite, so any other fragments can jam the face, and delay that by over 100 K. TiCl3 leaves as fast as its vapour pressure in the model allows at 200 to 225 °C in r²SCAN+rVV10; 225 °C in optB88-vdW. That rate is an upper bound, and the pressure can be several powers of ten off, so any etching, onset or end of growth there is unsure. Near or below the simulated amounts of C*, DFT's layers rebuild the face or react, so their saturation is unsure, and a real face may go on reacting."}, {"member": "γ-TiAl(110)", "note": "With shared crowding, 498 K. Any metal from the precursor by itself grows at this compound face's rates, though it would soon cover the face, so such growth may be false. The precursor's carbon has no sink in the model's main runs, so any that stays shuts the face, and limits the growth by assumption. A lack of deposition by the precursor alone, or a window's upper end, is therefore no sign that it's stable. In the other limit, if its carbon can also become graphite with no barrier, which may be too easy, the precursor alone first goes on depositing at 175 °C in rev-vdW-DF2. Only bare C atoms and chains become graphite, so any other fragments can jam the face, and delay that by over 100 K. TiCl3 leaves as fast as its vapour pressure in the model allows at 200 °C in r²SCAN+rVV10. That rate is an upper bound, and the pressure can be several powers of ten off, so any etching, onset or end of growth there is unsure. Near or below the simulated amounts of C*, DFT's layers rebuild the face or react, so their saturation is unsure, and a real face may go on reacting.", "rev-vdW-DF2": 448.0, "optB88-vdW": 448.0}]}, {"quantity": "the width of the film's window of self-limited growth up to 400 °C, in K (25 for each temperature in it)", "methods_and_checks": ["Our own mean-field simulations of thermal ALD on one face of the film, every 25 °C from 50 to 650 °C, with rate constants from plane-wave DFT: rev-vdW-DF2's structures and vibrations, and each functional's single points. Doses are 10 Pa of the precursor for 2 s and 100 Pa of each co-reactant for 10 s. optB88-vdW is close kin to rev-vdW-DF2, and RPBE has no dispersion, which can give a molecule a false barrier to landing. The model has only the film's own surface and buries free carbon only where a quantity says so, so it can miss the decomposition that ends a real window. It assumes that by-products never return, so that an uphill cycle can run, that a dose of Si or B limits itself, and that just one layer of a compound film can react in a cycle, and mixes freely. It also assumes that H and a co-reactant's own species don't crowd the precursor's, though in DFT's layers they do. Many windows rest on that, so a note gives rev-vdW-DF2's value with shared crowding where it differs. Each cycle has its own list of steps, whose choice can change a carbon-bearing precursor's growth hundreds of times, and decide whether there is any. A full layer can jam, since a step's products need their whole size in it, which can give a false lack of growth. Growth can be very sensitive to those sizes: making one residue 7% smaller cut one cycle's a hundredfold, and giving fragments that differ only in H their own sizes, in place of one, moved some onsets by over 200 K, in several functionals alike. Growth counts as the film's where it's near its composition, the precursor doesn't go on depositing with its residues, and no one foreign solid stays favoured, with over one atom a nm² of its foreign elements on the face, through all the doses (in unlimited growth, the precursor's) of the last cycle, or of most of the last ones where they swing. One usually is after some dose, so a real film may be impure. Growth doesn't count as self-limited where a longer dose of the precursor, or of a co-reactant with Al or Zn, was found to raise the deposit steeply, to several layers. All four functionals put every checked deposition from a halide, a carbonyl or RuO4 too far uphill, by about half of its enthalpy's mean size, so a lack of growth, or etching, may be false even where they agree. This model missed our pass mark against published processes (70% of each outcome right, and temperatures within 50 K, better than guessing their median and 75% in order). So did an earlier version, whose cases guided its changes. It ran at its own doses, on flat faces, and is fitted to no case, but wasn't built blind to any. Growth counted, self-limited or not, at any temperature that the paper tried, unless one foreign solid stayed favoured. The figures are rev-vdW-DF2's. Its new cases are too few for a pass. Of 6 processes that grew the metal, it grew it in 3, but all of those are just old cases with one more dose. In 6 that grew an oxide or a nitride, it grew no metal, but nothing else either. For 7 precursors, its temperatures of decomposition were a mean 219 K from the published ones (42% of the absolute temperature; +162 K with its sign), or 120 K (23%; +40 K) if their carbon can become graphite, against 85 K for guessing their median. Many of the published ones are only upper bounds, and one is disputed. On the old cases, which are no test of the changes, it grew the metal in 19 of the 24 that did (RPBE in 4, and rev-vdW-DF2 in 2 if every adsorbate crowds every other), and wrongly in 3 of the 11 that didn't. It was off by 78 K (16%; +58 K) in 18 lowest reported temperatures of growth, against 47 K for guessing, and by 267 K (50%; +255 K) in 8 of decomposition, or 126 K (24%; +37 K) with graphite, against 86 K. Temperatures outside 50 to 650 °C count as those ends, and without graphite 9 of the 15 precursors didn't decompose below 650 °C. Most of the processes that grew the metal burn the ligands of Ru, Rh or Ir, and none confirms the model's growth from a chloride, or of a silicide or an aluminide. The model also missed our pass mark on published processes for Co, Cu, Ni, Pt, W and four nitrides, with no silicide or aluminide among them. They were listed beforehand, but the model was then changed after runs on closely related cycles, and a few weren't calculated. In rev-vdW-DF2 it grew the metal in 13 of 15 that did (7 if every adsorbate crowds every other, and 4 in RPBE), though two of those were only a Cu precursor's own decomposition. The count stayed at 13 until more of nitrogen's steps were added, which made it 14, but that came after these results had been seen, so the gain is no test. It grew the metal in just 2 of 12 more that had been set aside as poorer tests. It grew a conducting nitride in 2 of 10 that did, and only from 450 °C. Of 28 that gave an oxide, another nitride or nothing, it wrongly grew the conductor in 11 (4 with that crowding), and nothing in 14. With O₂ or O₃ as the only co-reactant, all 12 processes of Co, Cu, Ni and W really gave oxides, but it gave the metal in 7. It was off by a mean 122 K (23% of the absolute temperature; +89 K with its sign) in 11 lowest reported temperatures of growth, most of all on the nitrides, against 79 K for guessing their median. In 11 temperatures of decomposition, many only bounds and none on Cu or Ni, it was off by 264 K (51%; +264 K), or 135 K (26%; +84 K) with graphite, against 66 K. Those figures count as 650 °C the 2 that didn't grow below that, and the 7 that didn't decompose (1 with graphite)."], "members": [{"member": "Al₃Ti(110)", "note": "Any metal from the precursor by itself grows at this compound face's rates, though it would soon cover the face, so such growth may be false. The precursor's carbon has no sink in the model's main runs, so any that stays shuts the face, and limits the growth by assumption. A lack of deposition by the precursor alone, or a window's upper end, is therefore no sign that it's stable. In the other limit, if its carbon can also become graphite with no barrier, which may be too easy, the precursor alone first goes on depositing at 125 °C in rev-vdW-DF2. Only bare C atoms and chains become graphite, so any other fragments can jam the face, and delay that by over 100 K. TiCl3 leaves as fast as its vapour pressure in the model allows at 200 to 225 °C in r²SCAN+rVV10; 225 °C in optB88-vdW. That rate is an upper bound, and the pressure can be several powers of ten off, so any etching, onset or end of growth there is unsure. In rev-vdW-DF2 at 225 to 300 °C a dose converts or removes nearly all of the main solid in the one layer within reach, so with a deeper reach it might go on. Near or below the simulated amounts of C*, DFT's layers rebuild the face or react, so their saturation is unsure, and a real face may go on reacting.", "rev-vdW-DF2": 0.0, "r²SCAN+rVV10": 0.0, "optB88-vdW": 0.0, "RPBE": 0.0}, {"member": "γ-TiAl(110)", "note": "Any metal from the precursor by itself grows at this compound face's rates, though it would soon cover the face, so such growth may be false. The precursor's carbon has no sink in the model's main runs, so any that stays shuts the face, and limits the growth by assumption. A lack of deposition by the precursor alone, or a window's upper end, is therefore no sign that it's stable. In the other limit, if its carbon can also become graphite with no barrier, which may be too easy, the precursor alone first goes on depositing at 175 °C in rev-vdW-DF2. Only bare C atoms and chains become graphite, so any other fragments can jam the face, and delay that by over 100 K. TiCl3 leaves as fast as its vapour pressure in the model allows at 200 °C in r²SCAN+rVV10. That rate is an upper bound, and the pressure can be several powers of ten off, so any etching, onset or end of growth there is unsure. Near or below the simulated amounts of C*, DFT's layers rebuild the face or react, so their saturation is unsure, and a real face may go on reacting.", "rev-vdW-DF2": 0.0, "r²SCAN+rVV10": 0.0, "optB88-vdW": 0.0, "RPBE": 0.0}], "agreement": {"margin": 25.0, "all methods but RPBE": {"on_each_member's_sign": {"agree": 0, "disagree": 0, "too_close_to_tell": 2}, "on_each_pair's_order": {"agree": 0, "disagree": 0, "too_close_to_tell": 1}}, "all methods": {"on_each_member's_sign": {"agree": 0, "disagree": 0, "too_close_to_tell": 2}, "on_each_pair's_order": {"agree": 0, "disagree": 0, "too_close_to_tell": 1}}, "r²SCAN+rVV10 against rev-vdW-DF2": {"on_each_member's_sign": {"agree": 0, "disagree": 0, "too_close_to_tell": 2}, "on_each_pair's_order": {"agree": 0, "disagree": 0, "too_close_to_tell": 1}, "mean_difference": 0.0, "mean_absolute_difference_as_percent_of_the_mean_size": null, "mean_absolute_difference_in_changes_between_members_as_percent_of_their_mean_size": null}, "optB88-vdW against rev-vdW-DF2": {"on_each_member's_sign": {"agree": 0, "disagree": 0, "too_close_to_tell": 2}, "on_each_pair's_order": {"agree": 0, "disagree": 0, "too_close_to_tell": 1}, "mean_difference": 0.0, "mean_absolute_difference_as_percent_of_the_mean_size": null, "mean_absolute_difference_in_changes_between_members_as_percent_of_their_mean_size": null}, "RPBE against rev-vdW-DF2": {"on_each_member's_sign": {"agree": 0, "disagree": 0, "too_close_to_tell": 2}, "on_each_pair's_order": {"agree": 0, "disagree": 0, "too_close_to_tell": 1}, "mean_difference": 0.0, "mean_absolute_difference_as_percent_of_the_mean_size": null, "mean_absolute_difference_in_changes_between_members_as_percent_of_their_mean_size": null}}}]}